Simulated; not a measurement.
{"formula": "Zr2Ir4P3", "space_group": "P-62m", "property": "Bader charges", "method": {"name": "r²SCAN, with Bader's analysis of the density", "program": "our DFT code", "known_error": "In our tests on over 100 crystals, our DFT code's and VASP's mean charges of an element differed by 0.01 e in the median, and by about 0.3 e at most, in perchlorates, where our DFT code's match a calculation with all the electrons."}, "notes": ["Sites are numbered by element in the order of the structure's list, and are given only where an element's atoms differ by 0.05 e or more.", "A Bader charge is not an oxidation state: in a salt it's usually smaller, and in an alloy it also counts how the atoms share the space.", "Our own script averages the atoms' charges, and gives any maximum of the density on a bond between two like atoms of a non-metal or metalloid to those atoms.", "Electrons between the atoms, as in an electride, count as an atom's unless the density has a maximum there.", "The values leave out spin–orbit coupling."], "values": {"mean_charges_e": {"Zr": 1.79, "Ir": -0.7, "P": -0.25}, "charges_of_unlike_sites_e": {"Zr1": 1.85, "Zr2": 1.71, "Zr3": 1.82, "Ir1": -1.34, "Ir2": -0.6, "Ir3": -0.6, "Ir4": -0.76, "P1": -0.13, "P2": -0.38, "P3": -0.25}, "mean_basin_volumes_Å3": {"Zr": 12.9, "Ir": 17.9, "P": 13.1}}, "structure": {"cell": {"a": 12.7, "c": 3.916}, "sites": [["Zr", "2c", "1/3", "2/3", 0], ["Zr", "3f", 0.4511, 0, 0], ["Zr", "3g", 0.824, 0, 0.5], ["Ir", "1a", 0, 0, 0], ["Ir", "3g", 0.2808, 0, 0.5], ["Ir", "6j", 0.1778, 0.365, 0], ["Ir", "6k", 0.141, 0.6456, 0.5], ["P", "3f", 0.1735, 0, 0], ["P", "3f", 0.6504, 0, 0], ["P", "6k", 0.1688, 0.4834, 0.5]], "relaxed_in": "r²SCAN", "starting_structure": "a guess, made by putting other elements into another crystal's structure, and relaxing or resizing it with learned potentials"}, "ground_state": {"method": "r²SCAN", "program": "our DFT code", "energy_above_hull_meV_per_atom": 0, "magnetic_order": "none"}, "run_times": {"this_property": ["Our DFT code, r²SCAN single point with Bader charges (36 atoms, 208 k-points): 2.1 min on 16 vCPUs (Intel Xeon)."]}}